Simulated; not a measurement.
{"material": "I4/mmm Pt₂Si(100) on Fm-3m BaS(100)", "family": "metals on semiconductors and insulators", "design": {"substrate": "BaS", "film": "Pt2Si", "fit": 1}, "method": "One abrupt interface between two stoichiometric slabs in vacuum, at 0 K, with the film strained to the substrate. Indices are on the axes of each space group's standard setting. Each crystal was relaxed beforehand in r²SCAN+rVV10 in VASP. The learned potential PET-MAD ranked its faces and endings, and with D3 chose the arrangement, and but for magnetic metals and some other magnets set the film's thinning and inner displacements and each slab's far face, which DFT holds as they are. r²SCAN+rVV10 in our DFT code (PAW, 480 eV, dipole correction) relaxed up to 6 Å on each side of the interface, and the same atoms of each slab alone, for up to three pairs of endings. The values are those of the pair with the highest work of separation less the cost of its two cuts, which is the potential's less what the bare slabs gain in DFT. Band edges are those of the unstrained bulk crystals in HSE06, plus any spin–orbit shift from r²SCAN in VASP, lined up by the atoms' potentials in each slab's middle, and followed to the interface along any field there.", "check_against_measurements": {"summary": "The barriers were compared with published measurements on 249 pairs, whatever face was measured and with a pair's two barriers related by its measured gap, and were 0.45 eV off for electrons and 0.53 for holes (root mean square), with the largest misses on wide gaps. Their differences between two substrates under one metal beat predicting none, though for electrons only narrowly without the gaps of over 5 eV, but those between two metals on one substrate didn't: they were 0.44 eV off against 0.38, though 70% of those measured at 0.2 eV or more had the right sign. The works were compared with those of 62 pairs, mostly from liquid drops on ceramics or glass and then raised by 28% (the median by which the solid metals' calculated surface energies exceed their liquids' measured surface tensions), and were 0.76 J/m² too high on average, most of all on nitrides, SiC and diamond, and their differences were worse than predicting none (1.04 against 0.54 J/m²). The dipole is unchecked. Where two metals' barriers were calculated to differ by 0.65 eV or more, the measured difference was typically a third of that, so a ranking of metals is the calculation's, and may not hold in real contacts. The 25 electron barriers that were calculated at 0.6 eV or less, with 1.5 eV or more for holes, were 0.5 eV too low on average. About a fifth of the library was added after this comparison: most of its magnets, ordered alloys and semimetals, every crystal of over 24 atoms, and those with Pr, Nd or a noble gas. Eleven electron barriers with those metals, seven of them Cr's, were then 0.77 eV off, or 0.43 without Cr on BN, which was 2.2 eV too low. Three more were stopped unfinished.", "properties": {"electron barrier": {"bar": "missed, with an error in a change of substrate of 0.63 eV, against a bar of 0.40 and 1.31 for predicting no change", "least_change_taken_as_resolved": "0.65 eV"}, "hole barrier": {"bar": "missed, with an error in a change of substrate of 0.80 eV, against a bar of 0.40 and 1.71 for predicting no change", "least_change_taken_as_resolved": "0.8 eV"}}, "failed": {"a barrier's change between two metals on one substrate": "an error of 0.44 eV, against a bar of 0.40 and 0.38 for predicting no change", "work of separation": "an error in a change of 1.04 J/m², against a bar of 0.45 and 0.54 for predicting no change"}}, "known_limit": "Against measurements of liquid metals on crystals with a gap, this method's works of separation did worse than predicting no change. They are those of ideal, clean faces, and can be many times the measured ones, above all on diamond, SiC and nitrides. Our DFT code often warns that a k-mesh, which is shifted off Γ, lacks the crystal's symmetry. For 107 bulk crystals with that warning, the HSE06 gaps were within 0.1 eV of VASP's. Its effect on the slabs is untested.", "warnings": ["Nothing tests how far the two crystals would react in time, or whether this interface could be grown. Other faces, endings or oxygen contents can give very different values."], "substrate": {"formula": "BaS", "space_group": "Fm-3m", "lattice_lengths_A": [6.388, 6.388, 6.388], "face": "(100)", "cells_in_the_ending": 1, "outer_planes_before_relaxing": "BaS, BaS at 3.2 Å", "on_the_relaxed_bare_face": "each element's outermost atom lies at a depth of 0.0 Å for Ba and 0.0 Å for S", "hse06_gap_eV": 3.07, "r2scan_rvv10_gap_without_spin_orbit_coupling_eV": 2.5, "spin_orbit_coupling_included": true, "bare_ionisation_energy_eV": 4.92, "bare_electron_affinity_eV": 1.86}, "film": {"formula": "Pt2Si", "space_group": "I4/mmm", "lattice_lengths_A": [3.938, 3.938, 5.954], "face": "(100)", "cells_in_the_ending": 1, "outer_planes_before_relaxing": "Pt₂Si, Pt₂Si at 2.0 Å", "on_the_relaxed_bare_face": "each element's outermost atom lies at a depth of 0.0 Å for Si and 0.1 Å for Pt", "note": "The lattice lengths are the unstrained crystal's, and the bare levels the strained film's.", "bare_work_function_eV": 5.32}, "fit": "5 cells of Pt₂Si(100) on 6 of BaS(100), with [02-1] along [01-3], in 122.4 Å² and 162 atoms; the film is strained by +2.6% and +1.8% in the plane and −2.8% along its normal", "values": {"electron_barrier_eV": 0.87, "hole_barrier_eV": 2.19, "work_of_separation_J_per_m2": 0.98, "shortest_distance_across_A": 2.39, "interface_dipole_eV": 2.59}, "standard_errors": {}, "definitions": {"electron_barrier_eV": "The substrate's conduction edge less the Fermi level.", "hole_barrier_eV": "The Fermi level less the substrate's valence edge.", "work_of_separation_J_per_m2": "The energy to part the interface into two relaxed slabs, with the film still strained.", "shortest_distance_across_A": "The shortest distance between an atom of the substrate and one of the film.", "interface_dipole_eV": "How far joining raises the film's levels against the substrate's, from where a common vacuum level puts them."}, "search": ["the learned potential PET-MAD, with D3's dispersion, relaxed 32 placings, and has a work of separation of 1.04 J/m² for this one", "BaS ends, before relaxing and in one cell of its face, in BaS, BaS at 3.2 Å", "Pt₂Si ends, before relaxing and in one cell of its face, in Pt₂Si, Pt₂Si at 2.0 Å"], "other_endings": [], "bonding": "shortest distance across 2.39 Å (Si–S, the film's atom first); contacts within 1.17 times their covalent radii and 0.7 Å of both atoms' shortest: Si–S 1.6 per nm² at 2.39 Å, Pt–S 3.3 per nm² at 2.53–2.57 Å, Pt–Ba 6.5 per nm² at 3.03–3.60 Å, Si–Ba 3.3 per nm² at 3.24–3.60 Å", "structure": {"cell_A": [[4.517, 9.034, 0.0], [-9.034, 9.034, 0.0], [0.0, 0.0, 43.2]], "symbols": "Ba S Ba S Ba S Ba S Ba S Ba S Ba S Ba S Ba S Ba S Ba S Ba S Ba S Ba S Ba S Ba S Ba S Ba S Ba S Ba S Ba S Ba S Ba S Ba S Ba S Ba S Ba S Ba S Ba S Ba S Ba S Ba S Ba S Ba S Ba S Ba S Pt Pt Si Pt Pt Si Pt Pt Si Pt Pt Si Pt Pt Si Pt Pt Si Pt Pt Si Pt Pt Si Pt Pt Si Pt Pt Si Pt Pt Si Pt Pt Si Pt Pt Si Pt Pt Si Pt Pt Si Pt Pt Si Pt Pt Si Pt Pt Si Pt Pt Si Pt Pt Si Pt Pt Si Pt Pt Si Pt Pt Si Pt Pt Si Pt Pt Si Pt Pt Si Pt Pt Si Pt Pt Si Pt Pt Si Pt Pt Si", "substrate_atoms": 72, "positions_from_the_learned_potential_A": [[-2.26, 6.78, 7.56], [-4.51, 4.52, 7.57], [-4.51, 4.52, 10.7], [-2.26, 6.78, 10.69], [-2.26, 6.78, 13.91], [-4.52, 4.52, 13.91], [-4.52, 4.52, 17.1], [-2.26, 6.78, 17.1], [-2.29, 6.72, 20.27], [-0.02, 13.49, 20.23], [-0.07, 13.31, 23.37], [-2.5, 6.58, 23.38], [-2.26, 11.29, 7.56], [-4.51, 9.04, 7.57], [-4.51, 9.04, 10.7], [-2.26, 11.3, 10.69], [-2.26, 11.29, 13.91], [-4.52, 9.03, 13.91], [-4.52, 9.03, 17.1], [-2.26, 11.29, 17.1], [-2.31, 11.27, 20.29], [-4.52, 9.03, 20.29], [-4.52, 9.02, 23.57], [-2.41, 11.26, 23.51], [-6.77, 6.78, 7.56], [-4.51, 13.55, 7.57], [-4.51, 13.56, 10.7], [-6.77, 6.78, 10.69], [-2.26, 15.81, 13.91], [-4.52, 13.55, 13.91], [-4.52, 13.55, 17.1], [-2.26, 15.81, 17.1], [-6.72, 6.79, 20.29], [-4.5, 13.61, 20.23], [-4.46, 13.78, 23.37], [-6.63, 6.79, 23.5], [-6.77, 11.29, 7.56], [-9.03, 9.04, 7.57], [-9.03, 9.04, 10.7], [-6.77, 11.3, 10.69], [-6.78, 11.29, 13.91], [0.0, 0.0, 13.91], [0.0, 0.0, 17.1], [-6.78, 11.29, 17.1], [-6.74, 11.33, 20.27], [-9.01, 9.05, 20.28], [-8.9, 9.11, 23.41], [-6.53, 11.48, 23.37], [2.26, 6.78, 7.56], [0.0, 4.52, 7.57], [0.0, 4.52, 10.7], [2.26, 6.78, 10.69], [2.26, 6.78, 13.91], [-0.0, 4.52, 13.91], [-0.0, 4.52, 17.1], [2.26, 6.78, 17.1], [2.24, 6.78, 20.34], [-0.0, 4.52, 20.43], [0.0, 4.51, 23.83], [2.36, 6.94, 23.62], [-2.26, 2.26, 7.56], [0.0, 9.04, 7.57], [0.0, 9.04, 10.7], [-2.26, 2.26, 10.69], [2.26, 11.29, 13.91], [-0.0, 9.03, 13.91], [-0.0, 9.03, 17.1], [2.26, 11.29, 17.1], [2.27, 11.28, 20.34], [-0.03, 9.02, 20.28], [-0.13, 8.95, 23.41], [2.16, 11.12, 23.62], [-0.29, 9.59, 35.57], [-1.52, 12.06, 35.56], [-2.71, 9.93, 35.64], [-3.41, 11.33, 33.71], [-2.01, 8.52, 33.71], [0.45, 8.12, 33.83], [-0.23, 9.49, 31.83], [-1.57, 12.17, 31.83], [-2.71, 9.93, 31.83], [-3.42, 11.3, 29.93], [-2.04, 8.59, 29.86], [0.47, 8.15, 29.89], [-0.24, 9.7, 28.05], [-1.6, 12.18, 28.06], [-2.77, 9.99, 27.94], [-3.32, 11.11, 25.84], [-1.99, 8.63, 26.17], [0.61, 8.19, 26.46], [-3.0, 15.02, 35.57], [-4.23, 17.48, 35.56], [-5.42, 15.35, 35.64], [2.91, 7.72, 33.71], [-4.72, 13.94, 33.71], [-2.26, 13.54, 33.83], [-2.94, 14.91, 31.83], [-4.28, 17.59, 31.83], [-5.42, 15.35, 31.83], [2.94, 7.68, 29.97], [-4.74, 13.96, 29.93], [-2.25, 13.54, 29.97], [-2.91, 14.9, 28.07], [-4.28, 17.39, 28.05], [-5.39, 15.24, 27.85], [2.93, 7.65, 25.97], [-4.6, 13.47, 26.38], [-2.26, 13.55, 26.21], [-1.19, 2.37, 35.57], [-2.42, 4.83, 35.56], [0.91, 11.73, 35.64], [0.2, 13.14, 33.71], [1.61, 10.33, 33.71], [-0.45, 0.89, 33.83], [-1.13, 2.26, 31.83], [-2.48, 4.95, 31.83], [0.91, 11.74, 31.83], [0.22, 13.12, 29.93], [1.57, 10.38, 29.96], [-0.47, 0.87, 29.89], [-1.29, 2.4, 28.12], [-2.45, 4.99, 28.08], [0.88, 11.84, 27.84], [-4.44, 4.58, 26.38], [1.6, 10.39, 25.97], [-0.59, 0.82, 26.46], [-3.9, 7.79, 35.57], [-5.13, 10.25, 35.56], [-6.32, 8.12, 35.64], [-7.02, 9.52, 33.71], [-5.62, 6.72, 33.71], [-3.16, 6.31, 33.83], [-3.84, 7.68, 31.83], [-5.19, 10.37, 31.83], [-6.32, 8.12, 31.83], [-7.0, 9.46, 29.86], [-5.62, 6.75, 29.93], [-3.15, 6.35, 29.92], [-3.9, 7.64, 27.92], [-5.14, 10.4, 27.93], [-6.27, 8.06, 27.94], [-7.05, 9.43, 26.17], [-5.75, 6.93, 25.84], [-3.11, 6.51, 25.7], [-6.61, 13.21, 35.57], [1.19, 6.64, 35.56], [0.0, 4.51, 35.64], [-0.7, 5.91, 33.71], [0.7, 3.1, 33.71], [-5.87, 11.73, 33.83], [-6.55, 13.1, 31.83], [1.14, 6.75, 31.83], [0.0, 4.51, 31.83], [-0.67, 5.91, 29.94], [0.67, 3.11, 29.95], [-5.88, 11.7, 29.92], [-6.58, 13.06, 28.09], [1.29, 6.61, 28.12], [-0.0, 4.51, 27.94], [-0.79, 6.24, 26.4], [0.8, 2.78, 26.4], [-5.92, 11.53, 25.68]], "relaxed_positions_A": [[-2.26, 6.78, 7.56], [-4.51, 4.52, 7.57], [-4.51, 4.52, 10.7], [-2.26, 6.78, 10.69], [-2.26, 6.78, 13.91], [-4.52, 4.52, 13.91], [-4.52, 4.52, 17.1], [-2.26, 6.78, 17.1], [-2.28, 6.72, 20.26], [-0.02, 13.49, 20.22], [-0.06, 13.3, 23.36], [-2.51, 6.55, 23.35], [-2.26, 11.29, 7.56], [-4.51, 9.04, 7.57], [-4.51, 9.04, 10.7], [-2.26, 11.3, 10.69], [-2.26, 11.29, 13.91], [-4.52, 9.03, 13.91], [-4.52, 9.03, 17.1], [-2.26, 11.29, 17.1], [-2.31, 11.27, 20.28], [-4.52, 9.03, 20.28], [-4.52, 9.03, 23.55], [-2.4, 11.25, 23.5], [-6.77, 6.78, 7.56], [-4.51, 13.55, 7.57], [-4.51, 13.56, 10.7], [-6.77, 6.78, 10.69], [-2.26, 15.81, 13.91], [-4.52, 13.55, 13.91], [-4.52, 13.55, 17.1], [-2.26, 15.81, 17.1], [-6.72, 6.79, 20.28], [-4.5, 13.61, 20.22], [-4.46, 13.79, 23.36], [-6.63, 6.81, 23.5], [-6.77, 11.29, 7.56], [-9.03, 9.04, 7.57], [-9.03, 9.04, 10.7], [-6.77, 11.3, 10.69], [-6.78, 11.29, 13.91], [0.0, 0.0, 13.91], [0.0, 0.0, 17.1], [-6.78, 11.29, 17.1], [-6.75, 11.34, 20.26], [-9.01, 9.04, 20.27], [-8.87, 9.12, 23.39], [-6.52, 11.51, 23.35], [2.26, 6.78, 7.56], [0.0, 4.52, 7.57], [0.0, 4.52, 10.7], [2.26, 6.78, 10.69], [2.26, 6.78, 13.91], [0.0, 4.52, 13.91], [0.0, 4.52, 17.1], [2.26, 6.78, 17.1], [2.24, 6.78, 20.35], [-0.0, 4.51, 20.41], [0.0, 4.51, 24.0], [2.37, 6.96, 23.62], [-2.26, 2.26, 7.56], [0.0, 9.04, 7.57], [0.0, 9.04, 10.7], [-2.26, 2.26, 10.69], [2.26, 11.29, 13.91], [0.0, 9.03, 13.91], [0.0, 9.03, 17.1], [2.26, 11.29, 17.1], [2.28, 11.28, 20.35], [-0.03, 9.02, 20.27], [-0.17, 8.94, 23.39], [2.15, 11.1, 23.62], [-0.29, 9.6, 35.6], [-1.52, 12.06, 35.59], [-2.71, 9.93, 35.67], [-3.41, 11.33, 33.73], [-2.01, 8.52, 33.74], [0.45, 8.12, 33.86], [-0.23, 9.49, 31.86], [-1.57, 12.17, 31.86], [-2.71, 9.93, 31.86], [-3.42, 11.31, 29.95], [-2.04, 8.59, 29.88], [0.47, 8.15, 29.92], [-0.25, 9.69, 28.06], [-1.61, 12.19, 28.06], [-2.78, 9.98, 27.99], [-3.35, 11.15, 25.88], [-2.06, 8.7, 26.15], [0.63, 8.22, 26.44], [-3.0, 15.02, 35.6], [-4.23, 17.48, 35.59], [-5.42, 15.35, 35.67], [2.91, 7.72, 33.73], [-4.72, 13.95, 33.74], [-2.26, 13.54, 33.86], [-2.94, 14.91, 31.86], [-4.28, 17.59, 31.86], [-5.42, 15.35, 31.86], [2.95, 7.67, 29.97], [-4.74, 13.98, 29.94], [-2.26, 13.54, 29.98], [-2.9, 14.9, 28.06], [-4.26, 17.4, 28.06], [-5.39, 15.24, 27.89], [2.97, 7.62, 25.98], [-4.62, 13.5, 26.37], [-2.26, 13.54, 26.2], [-1.19, 2.37, 35.6], [-2.42, 4.83, 35.59], [0.9, 11.73, 35.67], [0.2, 13.14, 33.73], [1.61, 10.33, 33.74], [-0.45, 0.89, 33.86], [-1.13, 2.26, 31.86], [-2.48, 4.95, 31.86], [0.91, 11.74, 31.86], [0.22, 13.1, 29.94], [1.57, 10.38, 29.97], [-0.46, 0.87, 29.92], [-1.27, 2.36, 28.12], [-2.45, 4.99, 28.11], [0.87, 11.84, 27.89], [-4.41, 4.56, 26.38], [1.55, 10.43, 25.98], [-0.62, 0.79, 26.44], [-3.9, 7.79, 35.6], [-5.13, 10.25, 35.59], [-6.32, 8.12, 35.67], [-7.02, 9.52, 33.73], [-5.62, 6.72, 33.74], [-3.16, 6.32, 33.86], [-3.85, 7.68, 31.86], [-5.19, 10.37, 31.86], [-6.32, 8.12, 31.86], [-6.99, 9.46, 29.88], [-5.61, 6.74, 29.95], [-3.14, 6.34, 29.95], [-3.88, 7.64, 27.95], [-5.15, 10.41, 27.95], [-6.25, 8.07, 27.99], [-6.98, 9.36, 26.16], [-5.69, 6.91, 25.88], [-3.14, 6.55, 25.66], [-6.61, 13.21, 35.6], [1.19, 6.64, 35.59], [0.0, 4.51, 35.67], [-0.7, 5.91, 33.73], [0.7, 3.1, 33.74], [-5.87, 11.74, 33.86], [-6.56, 13.1, 31.86], [1.14, 6.75, 31.86], [0.0, 4.51, 31.86], [-0.64, 5.88, 29.95], [0.65, 3.13, 29.95], [-5.9, 11.71, 29.95], [-6.58, 13.06, 28.11], [1.27, 6.66, 28.12], [-0.0, 4.51, 27.88], [-0.85, 6.34, 26.47], [0.85, 2.69, 26.47], [-5.9, 11.5, 25.66]], "largest_force_eV_per_A": 0.053}, "run_times": ["structure search with the learned potential PET-MAD and D3 (162 atoms): 198 s on 16 vCPUs (AMD EPYC).", "r²SCAN+rVV10 potentials and edges of a bulk crystal in our DFT code (2 atoms): 5 s on 16 vCPUs (AMD EPYC).", "HSE06 band edges of a bulk crystal in our DFT code (2 atoms): 8 s on 16 vCPUs (AMD EPYC).", "r²SCAN+rVV10 relaxation of a slab in our DFT code, 3 runs (72 to 162 atoms): 59 to 773 s each on 16 vCPUs (Intel Xeon).", "r²SCAN+rVV10 single point of a slab in our DFT code (162 atoms): 337 s on 60 vCPUs (Intel Xeon).", "r²SCAN+rVV10 single point of a slab in our DFT code, 2 runs (72 to 90 atoms): 185 to 241 s each on 16 vCPUs (Intel Xeon)."]}